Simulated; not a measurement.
{"formula": "RbAg2TaTe4", "space_group": "Ama2", "property": "Bader charges", "method": {"name": "r²SCAN+rVV10, with Bader's analysis of the density", "program": "our DFT code", "known_error": "In our tests on over 100 crystals, our DFT code's and VASP's mean charges of an element differed by 0.01 e in the median, and by about 0.3 e at most, in perchlorates, where our DFT code's match a calculation with all the electrons."}, "notes": ["Sites are numbered by element in the order of the structure's list, and are given only where an element's atoms differ by 0.05 e or more.", "A Bader charge is not an oxidation state: in a salt it's usually smaller, and in an alloy it also counts how the atoms share the space.", "Our own script averages the atoms' charges, and gives any maximum of the density on a bond between two like atoms of a non-metal or metalloid to those atoms.", "The values leave out spin–orbit coupling.", "The remaining notes are on the crystal's structure and ground state.", "r²SCAN+rVV10 puts Cu's and Ag's filled d levels too high, so such a compound's gap is typically 0.6 to 1.1 eV too narrow, and can close."], "structure": {"cell": {"a": 8.44, "b": 20.82, "c": 6.293}, "sites": [["Rb", "4b", 0.25, 0.1846, 0], ["Ag", "4a", 0, 0, 0.2642], ["Ag", "4b", 0.25, 0.3859, 0.2325], ["Ta", "4b", 0.25, 0.3901, 0.7326], ["Te", "4b", 0.25, 0.2838, 0.5104], ["Te", "4b", 0.25, 0.4945, 0.4809], ["Te", "8c", 0.0103, 0.1165, 0.468]], "relaxed_in": "r²SCAN+rVV10", "starting_structure": "a guess, made by putting other elements into another crystal's structure, and relaxing or resizing it with learned potentials"}, "values": {"mean_charges_e": {"Rb": 0.84, "Ag": 0.03, "Ta": 1.41, "Te": -0.58}, "charges_of_unlike_sites_e": {"Te1": -0.74, "Te2": -0.46, "Te3": -0.57}, "mean_basin_volumes_Å3": {"Rb": 32.2, "Ag": 23.5, "Ta": 17.6, "Te": 44.9}}, "ground_state": {"method": "r²SCAN+rVV10", "program": "our DFT code", "energy_above_hull_meV_per_atom": 5, "magnetic_order": "none"}, "run_times": {"this_property": ["Our DFT code, r²SCAN+rVV10 single point with Bader charges (16 atoms, 72 k-points): 63 s on 16 vCPUs (Intel Xeon)."]}}